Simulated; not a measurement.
{"formula": "KCuF6", "space_group": "R-3m", "property": "Bader charges", "method": {"name": "r²SCAN, with Bader's analysis of the density", "program": "our DFT code", "known_error": "In our tests on over 100 crystals, our DFT code's and VASP's mean charges of an element differed by 0.01 e in the median, and by about 0.3 e at most, in perchlorates, where our DFT code's match a calculation with all the electrons."}, "notes": ["A Bader charge is not an oxidation state: in a salt it's usually smaller, and in an alloy it also counts how the atoms share the space.", "Our own script averages the atoms' charges, and gives any maximum of the density on a bond between two like atoms of a non-metal or metalloid to those atoms.", "The remaining notes are on the crystal's structure and ground state.", "In our tests on oxides and fluorides of Cu or Ag that is beyond divalent, the gap in r²SCAN was typically 45 to 65% narrower than HSE06's, which may itself be too wide."], "values": {"mean_charges_e": {"K": 0.93, "Cu": 1.91, "F": -0.47}, "mean_basin_volumes_Å3": {"K": 20.5, "Cu": 5.8, "F": 14.4}}, "structure": {"cell": {"a": 5.263, "c": 14.118}, "sites": [["K", "3a", 0, 0, 0], ["Cu", "3b", 0, 0, 0.5], ["F", "18h", 0.1571, 0.8429, 0.4277]], "relaxed_in": "r²SCAN", "starting_structure": "a guess, made by putting other elements into a known structure and scaling its cell"}, "ground_state": {"method": "r²SCAN", "program": "our DFT code", "energy_above_hull_meV_per_atom": 45, "magnetic_order": "none"}, "notes_on_the_results": {"notes": ["The remaining notes are on the crystal's structure and ground state.", "The crystal's relaxation began in space group R-3 with 8 atoms in the primitive cell, and ended within 0.03 Å of the higher symmetry of space group R-3m."]}, "run_times": {"this_property": ["Our DFT code, r²SCAN single point with Bader charges (8 atoms, 7×7×7 k-mesh): 18 s on 4 vCPUs (Intel Xeon)."]}}